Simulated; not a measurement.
{"material": "amorphous Si₁₆Se₈₄", "family": "chalcogenide glasses", "design": {"Ge": 0, "As": 0, "Sb": 0, "Si": 16, "Ga": 0, "chalcogens": {"Se": 100}}, "nominal_atomic_percent": {"Si": 16, "Se": 84.0}, "method": "One small cell of this glass, which a learned potential quenched from the melt. r²SCAN-D3 in the DFT code relaxed the atoms without spin, in a cell whose volume the potential had set, and HSE06 was run on the result. A gap lies between a cell's highest filled and lowest empty levels at Γ. The gap without tail states leaves about four orbitals per hundred atoms out of each band. The formation energy is from the elements' crystals, with no correction. The quench is many orders of magnitude faster than any real melt's, and the glass has no hydrogen or pores, so a deposited film may be denser or lighter. This composition may crystallise or unmix when it is really melted. In tests r²SCAN-D3 lowered the potential's resting cells by 20 to 75 meV/atom, so the potential's structures are approximate.", "check_against_measurements": "None of these values has been checked against measurements.", "atoms_in_the_cell": {"Se": 68, "Si": 13}, "shows_crystalline_order": false, "formation_energy_ev_per_atom": -0.138, "r2scan_gap_ev": 0.023, "r2scan_gap_without_tail_states_ev": 1.72, "hse06_gap_ev": 0.038, "hse06_gap_without_tail_states_ev": 2.267, "relaxation": {"converged": true, "steps": 26, "energy_change_ev": -2.952, "largest_force_left_ev_per_angstrom": 0.062}, "structure_from_the_learned_potential": {"cubic_cell_side_angstrom": 13.802, "positions_angstrom": {"Se": [[11.344, 0.553, 11.891], [9.338, 13.374, 8.442], [5.111, 5.594, 5.974], [3.937, 8.197, 8.823], [2.531, 0.499, 8.252], [4.759, 9.838, 3.711], [11.277, 10.932, 9.27], [8.061, 8.927, 0.62], [11.391, 5.321, 0.882], [1.452, 11.299, 2.866], [11.791, 7.472, 9.495], [3.03, 2.414, 12.001], [9.172, 11.755, 13.292], [1.789, 5.558, 13.449], [5.783, 10.872, 11.789], [0.687, 9.735, 7.954], [12.804, 1.692, 4.654], [5.04, 8.922, 5.891], [13.791, 2.224, 0.507], [1.836, 7.093, 5.811], [4.837, 12.139, 7.615], [6.429, 0.654, 12.933], [7.345, 6.972, 1.799], [9.449, 0.84, 1.461], [7.595, 6.761, 9.267], [3.409, 7.823, 11.15], [9.304, 8.928, 6.837], [0.57, 1.105, 6.582], [4.387, 4.345, 11.886], [10.359, 3.796, 13.232], [11.28, 4.125, 2.911], [2.943, 4.577, 2.929], [6.447, 10.553, 6.863], [0.868, 6.004, 9.105], [6.104, 3.633, 10.419], [11.348, 8.354, 5.802], [2.698, 12.137, 10.663], [4.284, 1.79, 7.4], [8.333, 8.754, 10.331], [12.619, 12.594, 1.054], [8.865, 7.418, 3.569], [3.887, 13.759, 4.216], [2.086, 3.502, 4.864], [6.09, 2.16, 2.022], [11.802, 8.915, 1.574], [7.788, 5.193, 10.989], [2.539, 9.242, 3.188], [5.992, 3.446, 5.507], [3.73, 11.479, 12.68], [11.274, 6.04, 6.023], [7.885, 1.421, 8.872], [6.571, 13.148, 10.986], [2.516, 4.391, 8.434], [8.91, 3.166, 7.651], [13.006, 13.38, 7.802], [7.243, 0.272, 5.26], [9.737, 11.167, 3.347], [10.75, 0.673, 5.127], [0.458, 12.03, 11.314], [1.049, 5.502, 1.913], [5.317, 8.236, 12.296], [7.091, 3.794, 3.439], [13.376, 3.58, 11.092], [6.448, 12.266, 2.031], [0.131, 9.719, 11.658], [13.353, 11.126, 4.257], [12.662, 5.525, 4.184], [11.175, 2.817, 8.189]], "Si": [[10.154, 8.979, 8.971], [1.822, 7.752, 7.991], [2.87, 5.117, 6.282], [5.975, 0.278, 3.357], [12.947, 9.418, 9.621], [12.189, 2.51, 12.72], [1.123, 3.461, 12.771], [7.847, 13.296, 0.54], [5.129, 0.059, 6.121], [11.851, 10.997, 2.52], [10.7, 13.356, 0.059], [11.052, 0.683, 7.403], [9.648, 9.162, 2.279]]}}, "structure_relaxed_by_dft": {"cubic_cell_side_angstrom": 13.802, "positions_angstrom": {"Se": [[11.538, 0.528, 12.243], [9.647, 13.601, 7.865], [5.43, 6.008, 6.162], [3.969, 8.157, 8.765], [3.125, 0.382, 8.826], [4.031, 9.833, 2.303], [11.017, 10.431, 9.558], [7.541, 8.968, 0.943], [10.946, 5.298, 1.181], [1.086, 11.724, 3.78], [11.594, 6.942, 9.638], [3.333, 2.719, 13.294], [9.038, 11.935, 13.275], [1.262, 5.873, 13.427], [5.805, 11.654, 11.565], [0.429, 9.458, 8.225], [0.016, 0.883, 4.558], [5.028, 9.054, 4.329], [13.764, 2.523, 1.009], [2.024, 7.322, 5.796], [4.824, 11.872, 7.0], [6.929, 1.326, 12.636], [7.056, 6.82, 1.928], [9.315, 0.899, 1.641], [8.116, 5.887, 9.28], [3.297, 7.797, 11.054], [9.073, 8.222, 7.042], [1.327, 0.559, 6.932], [4.191, 4.668, 12.185], [10.476, 3.766, 13.292], [10.875, 3.906, 3.134], [3.448, 5.781, 2.72], [6.192, 10.752, 5.353], [1.022, 5.798, 9.013], [5.367, 3.895, 10.347], [11.016, 8.103, 5.734], [2.304, 11.386, 10.669], [4.481, 1.694, 7.425], [8.015, 8.078, 10.318], [12.435, 12.598, 1.449], [8.701, 7.226, 3.648], [3.706, 0.182, 3.967], [2.924, 4.02, 4.238], [5.883, 2.724, 2.11], [11.373, 9.011, 1.52], [7.657, 4.289, 10.893], [1.754, 9.69, 2.575], [6.522, 3.962, 5.754], [3.68, 11.757, 12.57], [11.765, 5.857, 6.231], [8.734, 1.773, 8.882], [6.343, 13.766, 10.768], [2.517, 4.241, 7.964], [9.692, 3.331, 7.446], [13.362, 13.184, 7.971], [7.046, 0.49, 4.987], [9.432, 11.048, 3.583], [11.538, 0.662, 4.944], [0.26, 11.323, 11.755], [1.29, 6.28, 1.929], [4.795, 8.63, 12.47], [7.367, 3.88, 3.567], [0.01, 3.191, 11.327], [6.058, 12.746, 1.585], [13.557, 9.029, 11.985], [12.927, 10.771, 4.607], [12.634, 4.893, 4.319], [11.944, 2.842, 8.037]], "Si": [[9.937, 8.452, 9.157], [1.848, 7.667, 8.031], [3.202, 5.377, 6.058], [5.767, 0.638, 3.098], [12.708, 8.919, 9.865], [12.381, 2.517, 12.984], [1.223, 3.57, 13.234], [7.766, 13.626, 0.359], [4.969, 0.05, 5.883], [11.559, 10.924, 2.762], [10.625, 13.366, 0.322], [11.66, 0.715, 7.228], [9.268, 9.071, 2.426]]}}, "run_times": ["a learned potential's quench at 0.5 K/ps in LAMMPS, 4 melts to a run, 4 runs (400 atoms): 4,218 to 4,241 s each on 4 vCPUs (Intel Xeon).", "a learned potential's quench of 6 small cells in LAMMPS (81 atoms): 211 s on 4 vCPUs (AMD EPYC).", "r²SCAN-D3 relaxation, 6 runs (81 atoms): 183 to 1,040 s each on 16 vCPUs (AMD EPYC, Intel Xeon).", "r²SCAN-D3 single point, 6 runs (81 atoms): 10 to 21 s each on 16 vCPUs (AMD EPYC).", "HSE06 single point, 5 runs (81 atoms): 32 to 56 s each on 16 vCPUs (AMD EPYC).", "HSE06 single point (81 atoms): 367 s on 16 vCPUs (AMD EPYC)."]}